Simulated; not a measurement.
{"reaction": "AlH(CH3)2 + Al(C2H5)3 → AlH(C2H5)(CH3) + Al(C2H5)2(CH3)", "what": "Exchange of ligands in the gas: CH3 on Al changes places with C2H5 on the Al of Al(C2H5)3.", "about": "One reaction of two uncharged molecules in the gas. The first is a precursor for atomic layer or chemical vapour deposition, a fragment of one or the product of its earlier exchanges, and the other a co-reactant, etchant, by-product or radical that it may meet. Such reactions run where doses overlap, and are only analogues of those on a surface. The reaction was listed by rule, so the same pair may react faster in another way, and its molecules may never have been made. Each is taken as a monomer, though some, such as BH3 and many of Al's, dimerise. Formulas show which atoms are joined, and no multiple bonds.", "method": {"program": "PySCF 2.15.1, in Gaussian basis sets with density fitting. Elements beyond Kr have scalar-relativistic core potentials, and lighter ones no relativity.", "search": "The learned potential OrbMol-v2 searched each molecule's shapes, conformers and spins. It sought the path from random guesses with the bonds half made, and by drawing the free molecules together, and followed each saddle down on both sides. Isomers of one complex are taken to interconvert freely.", "structures": "The lowest few forms of each molecule and the lowest path's saddles were relaxed in ωB97X-D3(BJ), in def2-TZVP with def2-SVP on C and H. So were that path's intermediates, and the reactants' complex and the deepest one where the potential binds them by over 34 kJ/mol, in one whole spin. That functional also gave the harmonic vibrations (by finite differences), the dipoles, the Mayer bond orders and the Hirshfeld charges, whose free atoms are spherical, spin-restricted Hartree–Fock ones.", "energies": "Single points on those structures in def2-TZVPD, with no counterpoise correction. ωB97M-V is the main method, and each molecule has the spin that is lowest in it. Open shells are unrestricted, and so is a singlet saddle, pair's complex or molecule with a partly filled d shell, where ωB97X-D3(BJ) finds that lower. Those states were tested for stability only in that functional, from which the others start. The d⁰ molecules of Cr, Ru and Os were tested too, unless a doubt says otherwise, but are taken as open shells only where all four functionals prefer that by 8 kJ/mol or more, since exact exchange favours it. Other singlet molecules are restricted and untested. r²SCAN has no exact exchange, and usually puts barriers too low. Spin–orbit coupling is left out, but for the levels of free O, OH and halogen atoms, which are from separate first-order PBE0 runs in our DFT code.", "CCSD(T)": "On restricted Hartree–Fock orbitals with a frozen core, in def2-TZVPP, plus MP2's change on going to def2-QZVPP. It isn't extrapolated to a complete basis. Transition metals' outer s and p shells, and the d shells of Ga to Br and In to I, are correlated in these valence bases with no counterpoise correction, which overbinds their saddles and complexes (by up to 26 kJ/mol, or 39%, in a few tests in MP2).", "thermal_terms": "Ideal gases at 1 bar, of rigid rotors with unscaled harmonic vibrations, each in one conformer. The entropy of modes under about 100 cm⁻¹ is damped by Grimme's formula. All the methods share these terms.", "rates": "Transition-state theory from the free reactants over each saddle, with Eckart's tunnelling. That is in series with their meeting, as hard spheres 5 Å across, and with the products' parting, by detailed balance with such a meeting (or for a single product, with its falling apart at kT/h). They're forward rates, in the limit of high pressure, with any complex in a steady state. An error of 10 kJ/mol changes one eightfold at 300 °C. The shared entropies' error can be tenfold too, and isn't in the spread."}, "known_errors": ["Against measurements on small molecules, ωB97M-V missed three of our five marks. Its reaction enthalpies are off by 7 kJ/mol on average (8%) in 27 cases with no transition metal, which passed, and by 20 (24%) in 14 with one, which missed. Its 16 rates of abstraction are off threefold on average, which passed. Its 12 other rates are off twentyfold, and their changes between like cases by 106%, which missed. The worst are its only two of transition metals: Ti(NMe2)4 with NH3 is ten million times too slow, for no known reason, and Fe(CO)4 with H2, which changes spin, 20,000 times too fast. Its 20 activation energies are off by 7 kJ/mol (42%), which missed. In that order CCSD(T), which lacks that Ti case, is off by 6%, 16%, elevenfold, eightfold and 21%. Four more cases have no calculated rate. Nearly all the rates are of silanes and germanes, and none is of Mo, W, Ru, Rh or Ir, nor of an exchange between centres, a silylation, an addition to an oxo or a transfer of O.", "In 47 random cases with a rate, most of them small, a separate search from other random starts gave one over ten times higher in 1 (2%), by 300,000 times, and over ten times lower in 2.", "DFT refines only the potential's lowest saddle for a stage, unless that fails. "], "molecules": {"AlH(CH3)2": {"spin": "singlet", "reacting_bonds": ["Al–C 1.95 Å, order 1.06"], "charges_e": ["Al +0.55"], "dipole_D": 0.75, "symmetry_number": 2}, "Al(C2H5)3": {"spin": "singlet", "reacting_bonds": ["Al–C 1.96 Å, order 1.03"], "charges_e": ["Al +0.57"], "dipole_D": 0.0, "symmetry_number": 3}, "AlH(C2H5)(CH3)": {"spin": "singlet", "reacting_bonds": ["Al–C 1.96 Å, order 1.02"], "charges_e": ["Al +0.55"], "dipole_D": 0.68, "symmetry_number": 1}, "Al(C2H5)2(CH3)": {"spin": "singlet", "reacting_bonds": ["Al–C 1.96 Å, order 1.08"], "charges_e": ["Al +0.58"], "dipole_D": 0.1, "symmetry_number": 1}}, "reaction_enthalpy_at_298_K_kJ_mol": {"ωB97M-V": -0.1, "PW6B95-D3(BJ)": -0.1, "PBE0-D3(BJ)": -0.1, "r²SCAN-D4": -0.2, "CCSD(T)": 0.1, "range": "0.3 kJ/mol, of values near zero", "signs": "too near zero to tell"}, "of_which_zero_point_kJ_mol": 0.4, "reaction_entropy_at_298_K_J_mol_K": 18.4, "ωB97M-V_reaction_free_energy_at_1_bar_kJ_mol": {"100 °C": -7.1, "200 °C": -9.2, "300 °C": -11.3, "400 °C": -13.4}, "paths": [{"whole_spin": "singlet", "tries": 100, "path": "The lowest found. A lower one may exist.", "stages": [{"no_barrier": "On the potential the free reactants can fall together into an intermediate with both the old and the new bonds with no barrier. ωB97X-D3(BJ) single points at 21 places on that approach, from +7 to -127 kJ/mol over those molecules in their lowest spins, show none over 4 kJ/mol, though one between two of them wouldn't show, and that functional and basis tend to bind more than ωB97M-V does."}, {"no_barrier": "On the potential the free products can fall together into an intermediate with both the old and the new bonds with no barrier. ωB97X-D3(BJ) single points at 19 places on that approach, from +4 to -127 kJ/mol over those molecules in their lowest spins, show none over 4 kJ/mol, though one between two of them wouldn't show, and that functional and basis tend to bind more than ωB97M-V does."}], "lowest_complexes_found": [{"what": "the reactants' complex", "enthalpy_over_the_free_reactants_at_298_K_kJ_mol": {"ωB97M-V": -115.8, "PW6B95-D3(BJ)": -125.2, "PBE0-D3(BJ)": -127.6, "r²SCAN-D4": -127.9, "range": "12.1 kJ/mol, 10% of their mean size", "signs": "agree"}, "entropy_at_298_K_J_mol_K": -193.7, "parting": ["Al–C 1.95 Å, order 1.15", "Al–C 2.14 Å, order 0.57"], "forming": ["Al–C 2.16 Å, order 0.53", "Al–C 3.82 Å, order 0.00"], "other_bonds_between_the_two": ["Al–Al 2.57 Å, order 0.23", "H–Al 1.73 Å, order 0.46"], "charge_on_the_first_reactants_atoms_e": -0.05}, {"what": "the products' complex", "enthalpy_over_the_free_reactants_at_298_K_kJ_mol": {"ωB97M-V": -115.0, "PW6B95-D3(BJ)": -124.6, "PBE0-D3(BJ)": -126.9, "r²SCAN-D4": -126.8, "range": "11.9 kJ/mol, 10% of their mean size", "signs": "agree"}, "entropy_at_298_K_J_mol_K": -190.2, "parting": ["Al–C 2.13 Å, order 0.60", "Al–C 3.70 Å, order 0.00"], "forming": ["Al–C 1.96 Å, order 1.09", "Al–C 2.13 Å, order 0.62"], "other_bonds_between_the_two": ["Al–Al 2.57 Å, order 0.27", "H–Al 1.73 Å, order 0.46"], "charge_on_the_first_reactants_atoms_e": 0.1}, {"what": "an intermediate with both the old and the new bonds", "enthalpy_over_the_free_reactants_at_298_K_kJ_mol": {"ωB97M-V": -90.0, "PW6B95-D3(BJ)": -96.5, "PBE0-D3(BJ)": -99.8, "r²SCAN-D4": -100.4, "range": "10.4 kJ/mol, 11% of their mean size", "signs": "agree"}, "entropy_at_298_K_J_mol_K": -204.8, "parting": ["Al–C 2.12 Å, order 0.58", "Al–C 2.15 Å, order 0.54"], "forming": ["Al–C 2.13 Å, order 0.56", "Al–C 2.13 Å, order 0.62"], "other_bonds_between_the_two": ["Al–Al 2.54 Å, order 0.21"], "charge_on_the_first_reactants_atoms_e": -0.02}]}], "rates": {"no_saddle": "The methods enter only by the reaction's free energy, so their agreement says nothing of the rate's error.", "°C": [100, 200, 300, 400], "log10_rate_constant_cm3_per_molecule_and_s": {"hard spheres": [-9.5, -9.4, -9.4, -9.4]}, "ωB97M-V_log10_chance_per_collision": [0.0, 0.0, 0.0, 0.0], "ωB97M-V_limited_at_300_°C_by": "the reactants' meeting, so this is only a ceiling, and the need to line up can make the real rate far lower"}, "run_times": ["search over shapes, conformers and spins, with the learned potential OrbMol-v2, 4 runs (10 to 22 atoms): 15 to 98 s each on 4 vCPUs (AMD EPYC).", "ωB97X-D3(BJ) relaxations and vibrations, and single points in four functionals, in PySCF, 2 runs (10 to 13 atoms): 106 to 356 s each on 4 vCPUs (AMD EPYC).", "ωB97X-D3(BJ) relaxations and vibrations, and single points in four functionals, in PySCF, 2 runs (19 to 22 atoms): 505 to 856 s each on 8 vCPUs (AMD EPYC).", "search for a reaction's path, with the learned potential OrbMol-v2 (32 atoms): 877 s on 16 vCPUs (Intel Xeon).", "ωB97X-D3(BJ) single points along a path, in PySCF, 2 runs (32 atoms): 492 to 623 s each on 8 vCPUs (AMD EPYC).", "ωB97X-D3(BJ) relaxation of a complex, its vibrations, and single points in four functionals, in PySCF, 3 runs (32 atoms): 2,821 to 3,611 s each on 8 vCPUs (AMD EPYC).", "CCSD(T) in a triple-zeta basis, and MP2 in that and a quadruple-zeta one, in PySCF (10 atoms): 158 s on 4 vCPUs (AMD EPYC).", "CCSD(T) in a triple-zeta basis, and MP2 in that and a quadruple-zeta one, in PySCF (22 atoms): 1,993 s on 32 vCPUs (AMD EPYC).", "CCSD(T) in a triple-zeta basis, and MP2 in that and a quadruple-zeta one, in PySCF (13 atoms): 228 s on 8 vCPUs (Intel Xeon).", "CCSD(T) in a triple-zeta basis, and MP2 in that and a quadruple-zeta one, in PySCF (19 atoms): 1,734 s on 16 vCPUs (AMD EPYC)."]}